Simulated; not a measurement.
{"material": "amorphous Al₅₃Si₄₇ oxynitride with 23% N", "family": "silicate, aluminate and oxynitride glasses", "design": {"Al": 53, "Mg": 0, "Sr": 0, "La": 0, "Y": 0, "Sc": 0, "Ta": 0, "Ti": 0, "nitrogen": 23}, "nominal_atomic_percent": {"Al": 20.73, "Si": 18.39, "O": 46.88, "N": 14.0}, "method": "One small cell of this glass, which a learned potential quenched from the melt. r²SCAN in the DFT code relaxed the atoms without spin, in a cell whose volume the potential had set, and HSE06 was run on the result. A gap lies between a cell's highest filled and lowest empty levels at Γ, so tail and defect states count. The formation energy is from the elements' crystals and O₂ and N₂ molecules, with no correction. The quench is many orders of magnitude faster than any real melt's, and the glass has no hydrogen or pores, so a deposited film may be denser or lighter. This composition may crystallise, unmix or lose nitrogen when it is really melted.", "check_against_measurements": "None of these values has been checked against measurements.", "atoms_in_the_cell": {"Al": 17, "N": 11, "O": 39, "Si": 15}, "shows_crystalline_order": false, "formation_energy_ev_per_atom": -2.556, "r2scan_gap_ev": 3.99, "hse06_gap_ev": 4.944, "relaxation": {"converged": true, "steps": 5, "energy_change_ev": -0.084, "largest_force_left_ev_per_angstrom": 0.036}, "structure_from_the_learned_potential": {"cubic_cell_side_angstrom": 10.01, "positions_angstrom": {"Al": [[6.123, 6.966, 9.816], [3.906, 2.628, 8.84], [5.302, 4.512, 7.649], [2.885, 3.03, 5.9], [4.57, 5.612, 1.997], [8.652, 3.827, 0.972], [0.19, 4.683, 4.74], [5.819, 2.295, 5.398], [9.686, 2.442, 5.94], [4.525, 0.183, 6.706], [1.212, 0.207, 6.536], [6.738, 8.943, 3.346], [1.58, 6.545, 2.2], [3.693, 8.584, 1.165], [6.776, 9.581, 0.389], [7.482, 4.971, 5.506], [9.759, 9.025, 4.004]], "N": [[3.373, 3.993, 7.572], [5.583, 3.199, 8.847], [8.374, 3.57, 9.165], [3.339, 7.202, 2.382], [4.897, 8.365, 6.977], [8.962, 4.114, 6.34], [6.758, 0.233, 2.079], [2.571, 8.857, 9.729], [2.072, 2.314, 2.743], [7.679, 8.499, 7.239], [2.385, 6.808, 7.766]], "O": [[8.814, 5.441, 1.581], [3.304, 4.461, 1.775], [9.716, 2.682, 1.639], [5.167, 5.914, 3.612], [7.989, 9.304, 4.62], [8.668, 5.519, 4.171], [9.891, 2.917, 4.209], [3.41, 3.81, 4.43], [4.193, 1.769, 5.84], [7.645, 8.003, 9.768], [0.752, 4.645, 8.369], [0.072, 7.426, 3.007], [1.536, 4.787, 5.909], [7.518, 7.542, 2.659], [0.14, 8.143, 8.702], [6.544, 2.364, 3.834], [1.302, 5.042, 3.254], [8.602, 6.116, 8.149], [3.282, 7.076, 5.187], [2.829, 1.756, 0.151], [1.412, 1.969, 6.06], [7.074, 2.856, 1.206], [5.182, 8.583, 4.031], [3.346, 9.996, 2.087], [3.882, 0.894, 8.266], [6.125, 3.915, 6.114], [6.727, 6.493, 5.732], [1.195, 0.626, 8.255], [6.342, 0.694, 6.198], [7.058, 0.942, 9.35], [4.739, 2.161, 1.926], [2.812, 9.405, 6.456], [1.398, 6.602, 0.47], [8.926, 0.979, 6.469], [0.086, 0.442, 3.088], [5.721, 5.667, 0.769], [5.31, 8.473, 0.368], [5.882, 6.247, 8.137], [0.462, 9.021, 5.542]], "Si": [[9.148, 4.558, 8.024], [1.609, 7.553, 9.195], [6.303, 1.832, 2.32], [6.993, 2.578, 9.465], [2.024, 5.12, 7.452], [8.668, 6.469, 2.782], [6.279, 7.435, 6.928], [3.254, 1.535, 1.809], [2.507, 0.392, 9.107], [7.79, 9.865, 6.189], [2.568, 3.914, 3.084], [3.309, 7.816, 6.641], [8.637, 7.714, 8.442], [0.394, 1.992, 2.88], [4.274, 7.248, 3.886]]}}, "structure_relaxed_by_dft": {"cubic_cell_side_angstrom": 10.01, "positions_angstrom": {"Al": [[6.12, 6.98, 9.826], [3.892, 2.63, 8.847], [5.284, 4.518, 7.659], [2.883, 3.002, 5.892], [4.568, 5.629, 1.993], [8.65, 3.813, 0.983], [0.199, 4.7, 4.727], [5.822, 2.302, 5.391], [9.689, 2.442, 5.934], [4.52, 0.185, 6.693], [1.169, 0.184, 6.555], [6.743, 8.943, 3.338], [1.592, 6.555, 2.19], [3.697, 8.587, 1.184], [6.776, 9.6, 0.386], [7.481, 4.973, 5.506], [9.774, 9.022, 4.026]], "N": [[3.356, 3.991, 7.555], [5.562, 3.224, 8.878], [8.36, 3.579, 9.173], [3.351, 7.189, 2.373], [4.9, 8.375, 6.952], [8.956, 4.107, 6.356], [6.773, 0.242, 2.081], [2.602, 8.846, 9.719], [2.067, 2.322, 2.729], [7.684, 8.495, 7.23], [2.389, 6.809, 7.763]], "O": [[8.826, 5.434, 1.581], [3.326, 4.458, 1.767], [9.689, 2.642, 1.635], [5.156, 5.886, 3.612], [7.993, 9.306, 4.612], [8.671, 5.527, 4.175], [9.899, 2.932, 4.212], [3.39, 3.815, 4.438], [4.201, 1.754, 5.806], [7.657, 8.005, 9.765], [0.75, 4.658, 8.373], [0.072, 7.429, 2.995], [1.515, 4.824, 5.905], [7.503, 7.52, 2.667], [0.154, 8.149, 8.685], [6.56, 2.391, 3.831], [1.311, 5.044, 3.24], [8.6, 6.123, 8.158], [3.296, 7.072, 5.187], [2.841, 1.724, 0.152], [1.407, 1.952, 6.06], [7.057, 2.861, 1.203], [5.186, 8.562, 3.994], [3.313, 9.987, 2.101], [3.894, 0.907, 8.254], [6.123, 3.923, 6.126], [6.729, 6.497, 5.738], [1.197, 0.634, 8.267], [6.363, 0.702, 6.187], [7.034, 0.962, 9.347], [4.731, 2.142, 1.956], [2.796, 9.407, 6.482], [1.379, 6.593, 0.457], [8.961, 0.957, 6.462], [0.1, 0.444, 3.133], [5.723, 5.68, 0.772], [5.319, 8.487, 0.382], [5.879, 6.267, 8.134], [0.457, 8.963, 5.569]], "Si": [[9.145, 4.561, 8.038], [1.617, 7.561, 9.197], [6.306, 1.832, 2.326], [6.979, 2.588, 9.475], [2.01, 5.128, 7.432], [8.674, 6.471, 2.778], [6.278, 7.445, 6.926], [3.246, 1.52, 1.821], [2.519, 0.377, 9.091], [7.802, 9.862, 6.184], [2.581, 3.914, 3.074], [3.3, 7.828, 6.63], [8.647, 7.723, 8.436], [0.397, 1.991, 2.884], [4.284, 7.228, 3.884]]}}, "run_times": ["a learned potential's quench at 7 K/ps in LAMMPS, 4 melts to a run, 4 runs (399 to 401 atoms): 3,459 to 3,627 s each on 4 vCPUs (Intel Xeon).", "a learned potential's quench of 6 small cells in LAMMPS (79 atoms): 281 s on 4 vCPUs (AMD EPYC).", "r²SCAN relaxation, 6 runs (79 to 82 atoms): 13 to 63 s each on 16 vCPUs (AMD EPYC).", "r²SCAN single point, 6 runs (79 to 82 atoms): 5 to 13 s each on 16 vCPUs (AMD EPYC, Intel Xeon).", "HSE06 single point, 6 runs (79 to 82 atoms): 11 to 34 s each on 16 vCPUs (AMD EPYC, Intel Xeon)."]}